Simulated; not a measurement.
{"property": "nucleation of a metal on a surface: a small cluster, flat against heaped", "metal": "Re", "atoms": 2, "substrate": "bare β-Si₃N₄(0001)", "series": ["Re clusters on bare β-Si₃N₄(0001), by the number of atoms", "Clusters of 2 atoms on bare β-Si₃N₄(0001), by the metal", "Clusters of 2 Re atoms, by the substrate"], "slab": "The slab was cut from the bulk crystal, with five atomic planes. Its lowest layers are held at the bulk's places, and their cut bonds are capped with H. Its top was annealed with the learned potential PET-MAD-S 1.6, and r²SCAN+rVV10 then chose among several forms. Its cell has 123 atoms. This is the cleaved face, whose threefold Si and twofold N atoms have states in the gap. The crystal's own narrow channels run straight through the slab, to its held back. So a structure in which the slab's atoms have moved far can count some of that gain as binding.", "method": "Plane-wave PAW DFT, with a dipole correction, a 2×2 k-mesh and 0.03 eV of Gaussian smearing, from which the energies are extrapolated to none. r²SCAN+rVV10 (cutoff 510 eV) chose the structures. PBEsol (510 eV) and rev-vdW-DF2 (510 eV) relaxed those again wherever they give a value, with no wider search. All are on r²SCAN+rVV10's lattice. HSE06+D3(BJ) (510 eV) gives single points on r²SCAN+rVV10's structures. In the DFT code each final energy had a search for lower electronic states with collinear spins, which doesn't try every magnetic order. There is no spin–orbit, zero-point or thermal term, and no vibrations were calculated. The free atom is in each method's lowest state, which needn't be the real atom's.", "search": "The learned potentials PET-MAD-S v1.6.0 and PET-OMat-S v1.0.0 (with D3) and a third one relaxed 350 random, grown and altered starts, and any that split or came within 4.3 Å of its periodic image was dropped. r²SCAN+rVV10 at 450 eV on a 1×1 k-mesh shifted off Γ began to relax 18 of their low structures, and went on with 10, of which 4 had the full settings. A potential also chose some of the relaxations' steps, but every structure here ends on DFT's own forces (at most 0.06 eV/Å, or 0.08 in the other relaxed methods).", "definitions": "A cluster is heaped if an atom sits on top of others, or stands over 1.2 Å above one and clearly further from the slab, so an upright one counts. Any other is called flat, and can be tilted, puckered or even three-dimensional. Either may be a saddle. One under which a bond of the slab has parted counts apart, as reacted. Reactions, alloying and defects weren't searched for. But for their difference, the energies are of the lower of flat and heaped, and a positive binding is a gain.", "known_errors": "This method missed our own marks against measurements. In r²SCAN+rVV10, dimers' binding on metals had a median error of 47% (0.09 eV; always guessing the measured median gives 34%), too strong in 6 of 14, with the right sign in 10 of 11 changes over 0.1 eV. Lone atoms' binding, nearly all on metals, had a median error of 26% (0.53 eV; always guessing the measured median gives 15%), too strong in 21 of 26, with the right sign in 48 of 62 changes over 0.1 eV. Whether the flat cluster of six is the lower gave the observed wetting in 50 of 59 pairs, and wrongly said 'wets' in 9 and 'does not wet' in 0, while guessing that metals alone are wetted gets 50. No nitride, silica or passivated face was among these. A search of twice the effort from another seed, on 25 random pairs of this sort, ended over 0.1 eV lower for 8 of 129 structures and as much higher for 1 (by at most 1.2 eV, or 11% of that one's binding against free atoms). It found 6 forms that the first hadn't, and missed 3. With a denser mesh (and a metal one layer thicker) or a wider sheet, the binding per atom of 12 clusters of four against free atoms moved by at most 0.09 eV (2%). Heaped less flat moved by at most 0.11 eV (10% of its mean size), but for one case whose new search missed the lowest heap, by 2.0 eV.", "doubts": ["Some of these results are doubtful; see the notes after them."], "changes_of_form": ["Of the flat structures that r²SCAN+rVV10 followed, 5 reacted with the surface. So the one that is given may be barely stable, or a saddle."], "structures_in_r²SCAN+rVV10": {"surface_cell_ang": [[13.16, 0.0], [-6.58, 11.4]], "flat": {"shape": "a line", "raised_atoms": 0, "distances_between_neighbours_ang": [2.26], "each_atom's_nearest_in_the_slab_ang": ["N 2.06", "N 1.90"], "heights_over_the_clean_slab's_highest_atom_but_H_ang": [1.13, 1.11], "largest_move_of_a_slab_atom_but_H_ang": 0.4, "bader_charge_e": 0.76, "atoms'_Hirshfeld_moments_muB": [1.8, -1.2], "moment_of_the_cell_muB": 0.0, "highest_filled_and_lowest_empty_level_on_the_mesh_from_the_vacuum_eV": [-5.31, -4.45], "binding_within_the_cluster_lifted_off_and_frozen_eV": 2.68, "binding_of_that_frozen_cluster_to_the_slab_eV": 8.7, "distance_to_its_periodic_image_ang": 11.1, "atoms_from_its_middle_ang": ["Re 0.90 -0.69 0.01", "Re -0.90 0.69 -0.01"], "nearest_slab_atoms_ang": ["N -0.25 1.78 -1.42", "N 2.08 -1.61 -1.40", "Si -2.53 -0.65 -1.35", "Si 1.45 1.37 -1.35", "Si 1.08 -2.97 -1.39", "Si -1.26 1.75 -2.86", "N -2.21 0.30 -2.83", "N 1.96 0.70 -2.86", "Si 2.69 -0.88 -2.83"]}, "heaped": {"shape": "a line", "raised_atoms": 1, "distances_between_neighbours_ang": [2.16], "each_atom's_nearest_in_the_slab_ang": ["N 3.55", "N 2.14, N 2.26, N 2.27"], "heights_over_the_clean_slab's_highest_atom_but_H_ang": [2.55, 0.4], "largest_move_of_a_slab_atom_but_H_ang": 0.37, "bader_charge_e": 0.93, "atoms'_Hirshfeld_moments_muB": [2.7, -0.3], "moment_of_the_cell_muB": 2.0, "highest_filled_and_lowest_empty_level_on_the_mesh_from_the_vacuum_eV": [-5.0, -3.64], "binding_within_the_cluster_lifted_off_and_frozen_eV": 2.98, "binding_of_that_frozen_cluster_to_the_slab_eV": 7.23, "distance_to_its_periodic_image_ang": 13.2, "atoms_from_its_middle_ang": ["Re -0.05 0.02 1.08", "Re 0.05 -0.02 -1.08"], "nearest_slab_atoms_ang": ["N 1.89 -0.83 -1.81", "N -0.37 2.07 -1.81", "N -1.76 -1.18 -1.80", "Si 1.01 -2.25 -1.73", "Si 1.30 2.09 -1.74", "Si -2.67 0.19 -1.81", "N 1.97 1.48 -3.23", "N 0.13 -2.48 -3.22", "Si 2.61 -0.12 -3.18"]}, "reacted": {"shape": "a line", "distances_between_neighbours_ang": [2.21], "each_atom's_nearest_in_the_slab_ang": ["N 2.00", "N 1.90, N 2.02"], "heights_over_the_clean_slab's_highest_atom_but_H_ang": [1.17, 0.16], "slab_bonds_parted": {"Si–Si": 1}, "largest_move_of_a_slab_atom_but_H_ang": 0.59, "bader_charge_e": 1.14, "atoms'_Hirshfeld_moments_muB": [1.1, 0.2], "moment_of_the_cell_muB": 2.0, "highest_filled_and_lowest_empty_level_on_the_mesh_from_the_vacuum_eV": [-5.23, -4.34], "distance_to_its_periodic_image_ang": 11.3, "atoms_from_its_middle_ang": ["Re -0.72 -0.67 0.51", "Re 0.72 0.67 -0.51"], "nearest_slab_atoms_ang": ["N 2.06 -0.57 -1.06", "N -1.93 -1.17 -1.01", "N 0.10 2.52 -1.00", "Si 1.83 2.68 -0.93", "Si -2.46 0.44 -0.83", "Si 1.05 -2.01 -0.79", "N 2.27 1.81 -2.41", "Si 2.88 0.17 -2.40", "Si -1.01 2.72 -2.31", "Si -1.39 -1.96 -2.41", "N -2.06 1.33 -2.32"]}}, "states_in_HSE06+D3(BJ)": {"flat": {"moment_of_the_cell_muB": 0.0, "highest_filled_and_lowest_empty_level_on_the_mesh_from_the_vacuum_eV": [-5.64, -4.23]}, "heaped": {"moment_of_the_cell_muB": 2.0, "highest_filled_and_lowest_empty_level_on_the_mesh_from_the_vacuum_eV": [-5.21, -3.49]}, "clean slab": {"band_edges_from_the_vacuum_on_a_3x3_mesh_through_Gamma_eV": [-6.75, -3.02]}}, "lone_adatom": {"binding_against_the_free_atom_eV": {"r²SCAN+rVV10": 5.75, "PBEsol": 6.34, "rev-vdW-DF2": 5.68, "HSE06+D3(BJ)": 5.69}, "in_r²SCAN+rVV10": {"each_atom's_nearest_in_the_slab_ang": ["N 2.05, N 2.22, N 2.32"], "heights_over_the_clean_slab's_highest_atom_but_H_ang": [0.31], "largest_move_of_a_slab_atom_but_H_ang": 0.43, "bader_charge_e": 0.94, "atoms'_Hirshfeld_moments_muB": [2.7], "moment_of_the_cell_muB": 3.0, "highest_filled_and_lowest_empty_level_on_the_mesh_from_the_vacuum_eV": [-5.29, -3.85]}}, "free_atom's_unpaired_electrons": {"r²SCAN+rVV10": 5.0, "PBEsol": 5.0, "rev-vdW-DF2": 5.0, "HSE06+D3(BJ)": 5.0}, "bulk_metal_cohesive_energy_eV": {"r²SCAN+rVV10": 7.96, "PBEsol": 8.79, "rev-vdW-DF2": 8.08}, "clean_slab_in_r²SCAN+rVV10": {"band_edges_from_the_vacuum_on_a_3x3_mesh_through_Gamma_eV": [-6.19, -3.34]}, "notes_on_the_results": {"doubts": ["With 2 atoms a structure that is over 1 eV lower counts as reacted only because it stretches a bond by under 0.3 Å past our limit. So energies that use that size rest on that limit, and can jump between sizes or metals.", "The lone adatom is only metastable. A separate search found one that stretches or opens a bond of the surface, and is more strongly bound by 0.27 eV in PBEsol (4% of its binding), 0.65 eV in r²SCAN+rVV10 (10% of its binding) and 0.26 eV in rev-vdW-DF2 (4% of its binding).", "With 2 Re, a flat structure that was about 1.1 eV lower on the rough settings didn't keep that form as it was relaxed further. So the flat one that is left lies high, and the energies that would rest on it are left out.", "With 2 Re a reacted structure lies lower in r²SCAN+rVV10, so the intact ones that the energies use are only metastable."]}, "run_times": ["relaxations with a learned potential, and not DFT, 6 runs (124 to 125 atoms): 1 to 10 s each on one shared H100.", "search for a cluster's structures on the learned potential PET-MAD-S v1.6.0, 2 runs (124 to 125 atoms): 465 to 680 s each on 8 vCPUs (AMD EPYC).", "search for a cluster's structures on the learned potential PET-OMat-S v1.0.0, 2 runs (124 to 125 atoms): 196 to 558 s each on 8 vCPUs (AMD EPYC).", "r²SCAN+rVV10 points of a first look at a cluster, in the DFT code, 13 runs (124 to 125 atoms): 12 to 23 s each on one H100.", "r²SCAN+rVV10 points of a first look at a cluster (first steps chosen on PET-MAD-S v1.6.0, corrected to them), in the DFT code, 7 runs (124 to 125 atoms): 24 to 32 s each on one H100.", "r²SCAN+rVV10 points of a first look at a cluster (first steps chosen on PET-OMat-S v1.0.0, corrected to them), in the DFT code, 4 runs (124 to 125 atoms): 22 to 26 s each on one H100.", "r²SCAN+rVV10 points that relax a cluster (first steps chosen on PET-OMat-S v1.0.0, corrected to them), in the DFT code, 2 runs (125 atoms): 17 to 31 s each on one H100.", "r²SCAN+rVV10 points that relax a cluster, in the DFT code, 6 runs (124 to 125 atoms): 14 to 44 s each on one H100.", "r²SCAN+rVV10 points that relax a cluster (first steps chosen on PET-MAD-S v1.6.0, corrected to them), in the DFT code, 5 runs (124 to 125 atoms): 16 to 47 s each on one H100.", "r²SCAN+rVV10 points that relax a cluster, with the search for lower states, in the DFT code, 3 runs (124 to 125 atoms): 22 to 67 s each on one H100.", "r²SCAN+rVV10 points that relax a cluster, with the search for lower states (first steps chosen on PET-MAD-S v1.6.0, corrected to them), in the DFT code, 2 runs (125 atoms): 28 to 33 s each on one H100.", "PBEsol points that relax a cluster, with the search for lower states (first steps chosen on PET-MAD-S v1.6.0, corrected to them), in the DFT code (125 atoms): 34 s on one H100.", "rev-vdW-DF2 points that relax a cluster, with the search for lower states (first steps chosen on PET-MAD-S v1.6.0, corrected to them), in the DFT code (125 atoms): 66 s on one H100.", "HSE06+D3(BJ) single point of a cluster on its slab, with the search for lower states, in the DFT code, 3 runs (124 to 125 atoms): 43 to 56 s each on one H100.", "r²SCAN+rVV10 single points of a cluster lifted off its slab, with the search for lower states, in the DFT code, 2 runs (2 atoms): 13 to 21 s each on one H100.", "PBEsol points that relax a cluster, with the search for lower states, in the DFT code, 2 runs (124 to 125 atoms): 22 to 34 s each on one H100.", "rev-vdW-DF2 points that relax a cluster, with the search for lower states, in the DFT code, 2 runs (124 to 125 atoms): 26 to 47 s each on one H100.", "r²SCAN+rVV10 relaxation of a clean slab (123 atoms): 102 s on 16 vCPUs (AMD EPYC).", "test of whether clusters break a slab's bonds, on the learned potential PET-MAD-S v1.6.0 (127 atoms): 193 s on 4 vCPUs (Intel Xeon).", "test of whether clusters break a slab's bonds, on the learned potential PET-OMat-S v1.0.0 (127 atoms): 249 s on 4 vCPUs (AMD EPYC).", "drawing of a cluster's random starts, 14 runs (124 to 129 atoms): 2 to 6 s each on 4 vCPUs (AMD EPYC, Intel Xeon).", "PBEsol relaxation of a clean slab, 2 runs (123 atoms): 16 to 69 s each on 16 vCPUs (AMD EPYC).", "rev-vdW-DF2 relaxation of a clean slab, 2 runs (123 atoms): 26 to 96 s each on 16 vCPUs (AMD EPYC).", "r²SCAN+rVV10 single point of a clean slab, with the search for lower states, in the DFT code (123 atoms): 106 s on 16 vCPUs (AMD EPYC).", "r²SCAN+rVV10 states of a free atom in the DFT code (1 atoms): 32 s on 8 vCPUs (AMD EPYC).", "r²SCAN+rVV10 relaxation of a bulk metal in the DFT code (2 atoms): 18 s on 8 vCPUs (AMD EPYC).", "r²SCAN+rVV10 single point of a clean slab, for its band edges, in the DFT code (123 atoms): 8 s on one H200.", "PBEsol single point of a clean slab, with the search for lower states, in the DFT code (123 atoms): 71 s on 16 vCPUs (AMD EPYC).", "PBEsol states of a free atom in the DFT code (1 atoms): 14 s on 8 vCPUs (AMD EPYC).", "PBEsol relaxation of a bulk metal in the DFT code (2 atoms): 11 s on 8 vCPUs (AMD EPYC).", "rev-vdW-DF2 single point of a clean slab, with the search for lower states, in the DFT code (123 atoms): 98 s on 16 vCPUs (AMD EPYC).", "rev-vdW-DF2 states of a free atom in the DFT code (1 atoms): 25 s on 8 vCPUs (AMD EPYC).", "rev-vdW-DF2 relaxation of a bulk metal in the DFT code (2 atoms): 15 s on 8 vCPUs (AMD EPYC).", "HSE06+D3(BJ) single point of a clean slab, with the search for lower states, in the DFT code (123 atoms): 38 s on one H100.", "HSE06+D3(BJ) states of a free atom in the DFT code (1 atoms): 29 s on 8 vCPUs (AMD EPYC).", "HSE06+D3(BJ) single point of a clean slab, for its band edges, in the DFT code (123 atoms): 11 s on one H100."]}